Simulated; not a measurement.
{"series": "Solutes and the host's own atoms diffusing along the Σ7 (321)[-111] symmetric tilt boundary of Mo (bcc)", "what_changes": "the moving element", "about": "These values are gathered from the members' own records, and the series may have further members that aren't given here. A pair of members is compared in the methods that have both. The methods disagree on it if two put it in opposite orders, each by more than any stated margin, and it's otherwise too close to tell if one is within that margin. Signs are counted likewise. A percentage is null where the mean size is within the margin. Agreement between methods doesn't show that they're right.", "quantities": [{"quantity": "activation energy in the easiest direction, in eV", "methods_and_checks": [{"for": ["H", "B", "C", "N", "O", "F", "Mg", "Al", "Si", "P", "S", "Cl", "Ti", "Ni", "Cu", "Zn", "Nb", "Mo's own atoms", "Ru", "Sn", "Ta", "W", "Re"], "about": "r²SCAN forms and saddles in the DFT code, from a learned potential's search, with the other methods as single points on those structures, scaled to their own lattices. They're at 0 K, with one defect in a small periodic cell. Each activation energy counts from the lowest state in its own cell, so a boundary that binds the mover can have a higher one than the crystal and still carry more. H, B, C, N and O were made to travel only as interstitials. This sort missed its lab check, of activation energies in metals. Differences between guests in one metal were off by 0.41 eV, or 148% of their measured size. Differences between metals' self-diffusion were off by 0.50 eV, or 54% of their measured size. Most guests' measurements are of the triple product, which includes segregation, and were compared with the route's top over the guest in the perfect crystal. The median of three of our higher-energy boundaries stood for a polycrystal. Each was taken in its easiest direction, though a real polycrystal needs the harder ones too."}, {"for": ["Mn"], "about": "r²SCAN forms and saddles in the DFT code, from a learned potential's search, with the other methods as single points on those structures, scaled to their own lattices. They're at 0 K, with one defect in a small periodic cell. Each activation energy counts from the lowest state in its own cell, so a boundary that binds the mover can have a higher one than the crystal and still carry more. H, B, C, N and O were made to travel only as interstitials. This sort missed its lab check, of activation energies in metals. Differences between guests in one metal were off by 0.41 eV, or 148% of their measured size. Differences between metals' self-diffusion were off by 0.50 eV, or 54% of their measured size. Most guests' measurements are of the triple product, which includes segregation, and were compared with the route's top over the guest in the perfect crystal. The median of three of our higher-energy boundaries stood for a polycrystal. Each was taken in its easiest direction, though a real polycrystal needs the harder ones too."}], "members": [{"member": "H", "r²SCAN": 0.18, "PBEsol": 0.19, "RPBE": 0.17}, {"member": "B", "r²SCAN": 0.78, "PBEsol": 0.78, "RPBE": 0.74}, {"member": "C", "r²SCAN": 0.55, "PBEsol": 0.59, "RPBE": 0.48}, {"member": "N", "r²SCAN": 0.5, "PBEsol": 0.47, "RPBE": 0.49}, {"member": "O", "r²SCAN": 0.52, "PBEsol": 0.52, "RPBE": 0.47}, {"member": "F", "r²SCAN": 0.46, "PBEsol": 0.46, "RPBE": 0.41}, {"member": "Mg", "r²SCAN": 2.46, "PBEsol": 2.49, "RPBE": 2.43}, {"member": "Al", "r²SCAN": 1.85, "PBEsol": 1.82, "RPBE": 1.69}, {"member": "Si", "r²SCAN": 1.2, "PBEsol": 1.21, "RPBE": 1.05}, {"member": "P", "r²SCAN": 0.5, "PBEsol": 0.59, "RPBE": 0.43}, {"member": "S", "note": "For S in place of Mo, with one Mo vacancy, at the boundary: in this narrow cell it can travel through its periodic image, by a closed row of displaced atoms or by leaving a part of itself behind, which is no lone defect's route. Such forms, and the hops whose proposed paths do so, were set aside. ", "r²SCAN": 0.61, "PBEsol": 0.61, "RPBE": 0.58}, {"member": "Cl", "r²SCAN": 0.65, "PBEsol": 0.63, "RPBE": 0.58}, {"member": "Ti", "r²SCAN": 2.43, "PBEsol": 2.37, "RPBE": 2.36}, {"member": "Mn", "r²SCAN": 1.51, "PBEsol": 1.14, "RPBE": 1.16}, {"member": "Ni", "r²SCAN": 1.05, "PBEsol": 1.08, "RPBE": 1.0}, {"member": "Cu", "r²SCAN": 1.27, "PBEsol": 1.28, "RPBE": 1.2}, {"member": "Zn", "r²SCAN": 1.54, "PBEsol": 1.53, "RPBE": 1.44}, {"member": "Nb", "r²SCAN": 3.14, "PBEsol": 3.08, "RPBE": 2.95}, {"member": "Mo's own atoms", "r²SCAN": 2.26, "PBEsol": 2.24, "RPBE": 2.11}, {"member": "Ru", "r²SCAN": 1.81, "PBEsol": 1.82, "RPBE": 1.67}, {"member": "Sn", "r²SCAN": 2.89, "PBEsol": 2.92, "RPBE": 2.75}, {"member": "Ta", "r²SCAN": 3.3, "PBEsol": 3.27, "RPBE": 3.13}, {"member": "W", "note": "For W as an interstitial, or on a site beside an interstitial Mo atom, at the boundary: in this narrow cell it can travel through its periodic image, by a closed row of displaced atoms or by leaving a part of itself behind, which is no lone defect's route. Such forms, and the hops whose proposed paths do so, were set aside. ", "r²SCAN": 2.62, "PBEsol": 2.59, "RPBE": 2.44}, {"member": "Re", "r²SCAN": 2.29, "PBEsol": 2.28, "RPBE": 2.11}], "agreement": {"margin": 0.05, "PBEsol against r²SCAN": {"on_each_member's_sign": {"agree": 24, "disagree": 0}, "on_each_pair's_order": {"agree": 257, "disagree": 2, "too_close_to_tell": 17}, "mean_difference": -0.0171, "mean_absolute_difference_as_percent_of_the_mean_size": 2.6, "mean_absolute_difference_in_changes_between_members_as_percent_of_their_mean_size": 5.8}, "RPBE against r²SCAN": {"on_each_member's_sign": {"agree": 24, "disagree": 0}, "on_each_pair's_order": {"agree": 260, "disagree": 0, "too_close_to_tell": 16}, "mean_difference": -0.105, "mean_absolute_difference_as_percent_of_the_mean_size": 7.0, "mean_absolute_difference_in_changes_between_members_as_percent_of_their_mean_size": 7.6}}}, {"quantity": "segregation energy of the lowest state, in eV (negative where it's bound)", "methods_and_checks": [{"for": ["H", "B", "C", "N", "O", "F", "Mg", "Al", "Si", "P", "S", "Cl", "Ti", "Ni", "Cu", "Zn", "Nb", "Ru", "Sn", "Ta", "W", "Re"], "about": "r²SCAN forms and saddles in the DFT code, from a learned potential's search, with the other methods as single points on those structures, scaled to their own lattices. They're at 0 K, with one defect in a small periodic cell. Each activation energy counts from the lowest state in its own cell, so a boundary that binds the mover can have a higher one than the crystal and still carry more. H, B, C, N and O were made to travel only as interstitials. This sort missed its lab check, of activation energies in metals. Differences between guests in one metal were off by 0.41 eV, or 148% of their measured size. Differences between metals' self-diffusion were off by 0.50 eV, or 54% of their measured size. Most guests' measurements are of the triple product, which includes segregation, and were compared with the route's top over the guest in the perfect crystal. The median of three of our higher-energy boundaries stood for a polycrystal. Each was taken in its easiest direction, though a real polycrystal needs the harder ones too."}, {"for": ["Mn"], "about": "r²SCAN forms and saddles in the DFT code, from a learned potential's search, with the other methods as single points on those structures, scaled to their own lattices. They're at 0 K, with one defect in a small periodic cell. Each activation energy counts from the lowest state in its own cell, so a boundary that binds the mover can have a higher one than the crystal and still carry more. H, B, C, N and O were made to travel only as interstitials. This sort missed its lab check, of activation energies in metals. Differences between guests in one metal were off by 0.41 eV, or 148% of their measured size. Differences between metals' self-diffusion were off by 0.50 eV, or 54% of their measured size. Most guests' measurements are of the triple product, which includes segregation, and were compared with the route's top over the guest in the perfect crystal. The median of three of our higher-energy boundaries stood for a polycrystal. Each was taken in its easiest direction, though a real polycrystal needs the harder ones too."}], "members": [{"member": "H", "r²SCAN": -0.8, "PBEsol": -0.82, "RPBE": -0.76}, {"member": "B", "r²SCAN": -2.86, "PBEsol": -2.86, "RPBE": -2.6}, {"member": "C", "r²SCAN": -1.84, "PBEsol": -1.84, "RPBE": -1.62}, {"member": "N", "r²SCAN": -1.73, "PBEsol": -1.71, "RPBE": -1.59}, {"member": "O", "note": "For O as an interstitial, in the perfect crystal: its path is nearly flat, and in r²SCAN, PBEsol and RPBE the point that the search took for its top lies under its lowest form, so the energies count from that point, and the barrier is the size of their difference.", "r²SCAN": -2.41, "PBEsol": -2.36, "RPBE": -2.23}, {"member": "F", "r²SCAN": -2.69, "PBEsol": -2.57, "RPBE": -2.4}, {"member": "Mg", "r²SCAN": -0.5, "PBEsol": -0.48, "RPBE": -0.51}, {"member": "Al", "r²SCAN": -0.4, "PBEsol": -0.34, "RPBE": -0.34}, {"member": "Si", "r²SCAN": -1.01, "PBEsol": -0.92, "RPBE": -0.91}, {"member": "P", "r²SCAN": -1.67, "PBEsol": -1.55, "RPBE": -1.52}, {"member": "S", "note": "For S in place of Mo, with one Mo vacancy, at the boundary: in this narrow cell it can travel through its periodic image, by a closed row of displaced atoms or by leaving a part of itself behind, which is no lone defect's route. Such forms, and the hops whose proposed paths do so, were set aside. ", "r²SCAN": -2.47, "PBEsol": -2.16, "RPBE": -2.19}, {"member": "Cl", "r²SCAN": -2.2, "PBEsol": -1.95, "RPBE": -1.86}, {"member": "Ti", "r²SCAN": 0.02, "PBEsol": 0.04, "RPBE": 0.0}, {"member": "Mn", "r²SCAN": -0.53, "PBEsol": -0.82, "RPBE": -0.63}, {"member": "Ni", "r²SCAN": -1.34, "PBEsol": -1.29, "RPBE": -1.16}, {"member": "Cu", "r²SCAN": -1.01, "PBEsol": -0.96, "RPBE": -0.86}, {"member": "Zn", "r²SCAN": -0.69, "PBEsol": -0.63, "RPBE": -0.56}, {"member": "Nb", "r²SCAN": -0.27, "PBEsol": -0.26, "RPBE": -0.24}, {"member": "Ru", "r²SCAN": -0.97, "PBEsol": -0.93, "RPBE": -0.89}, {"member": "Sn", "r²SCAN": -0.88, "PBEsol": -0.91, "RPBE": -0.91}, {"member": "Ta", "r²SCAN": -0.16, "PBEsol": -0.18, "RPBE": -0.16}, {"member": "W", "note": "For W as an interstitial, or on a site beside an interstitial Mo atom, at the boundary: in this narrow cell it can travel through its periodic image, by a closed row of displaced atoms or by leaving a part of itself behind, which is no lone defect's route. Such forms, and the hops whose proposed paths do so, were set aside. ", "r²SCAN": 0.03, "PBEsol": 0.02, "RPBE": 0.02}, {"member": "Re", "r²SCAN": -0.35, "PBEsol": -0.34, "RPBE": -0.34}], "agreement": {"margin": 0.05, "PBEsol against r²SCAN": {"on_each_member's_sign": {"agree": 21, "disagree": 0, "too_close_to_tell": 2}, "on_each_pair's_order": {"agree": 241, "disagree": 2, "too_close_to_tell": 10}, "mean_difference": 0.0396, "mean_absolute_difference_as_percent_of_the_mean_size": 6.1, "mean_absolute_difference_in_changes_between_members_as_percent_of_their_mean_size": 10.3}, "RPBE against r²SCAN": {"on_each_member's_sign": {"agree": 21, "disagree": 0, "too_close_to_tell": 2}, "on_each_pair's_order": {"agree": 240, "disagree": 1, "too_close_to_tell": 12}, "mean_difference": 0.107, "mean_absolute_difference_as_percent_of_the_mean_size": 10.5, "mean_absolute_difference_in_changes_between_members_as_percent_of_their_mean_size": 13.3}}}, {"quantity": "activation energy in the easiest direction less the perfect crystal's, in eV", "methods_and_checks": [{"for": ["H", "B", "C", "N", "O", "F", "Mg", "Al", "Si", "P", "S", "Cl", "Ti", "Ni", "Cu", "Zn", "Nb", "Mo's own atoms", "Ru", "Sn", "Ta", "W", "Re"], "about": "r²SCAN forms and saddles in the DFT code, from a learned potential's search, with the other methods as single points on those structures, scaled to their own lattices. They're at 0 K, with one defect in a small periodic cell. Each activation energy counts from the lowest state in its own cell, so a boundary that binds the mover can have a higher one than the crystal and still carry more. H, B, C, N and O were made to travel only as interstitials. This sort missed its lab check, of activation energies in metals. Differences between guests in one metal were off by 0.41 eV, or 148% of their measured size. Differences between metals' self-diffusion were off by 0.50 eV, or 54% of their measured size. Most guests' measurements are of the triple product, which includes segregation, and were compared with the route's top over the guest in the perfect crystal. The median of three of our higher-energy boundaries stood for a polycrystal. Each was taken in its easiest direction, though a real polycrystal needs the harder ones too."}, {"for": ["Mn"], "about": "r²SCAN forms and saddles in the DFT code, from a learned potential's search, with the other methods as single points on those structures, scaled to their own lattices. They're at 0 K, with one defect in a small periodic cell. Each activation energy counts from the lowest state in its own cell, so a boundary that binds the mover can have a higher one than the crystal and still carry more. H, B, C, N and O were made to travel only as interstitials. This sort missed its lab check, of activation energies in metals. Differences between guests in one metal were off by 0.41 eV, or 148% of their measured size. Differences between metals' self-diffusion were off by 0.50 eV, or 54% of their measured size. Most guests' measurements are of the triple product, which includes segregation, and were compared with the route's top over the guest in the perfect crystal. The median of three of our higher-energy boundaries stood for a polycrystal. Each was taken in its easiest direction, though a real polycrystal needs the harder ones too."}], "members": [{"member": "H", "r²SCAN": 0.0, "PBEsol": 0.02, "RPBE": 0.01}, {"member": "B", "r²SCAN": -0.51, "PBEsol": -0.46, "RPBE": -0.46}, {"member": "C", "r²SCAN": -0.77, "PBEsol": -0.74, "RPBE": -0.76}, {"member": "N", "r²SCAN": -0.29, "PBEsol": -0.32, "RPBE": -0.19}, {"member": "O", "note": "For O as an interstitial, in the perfect crystal: its path is nearly flat, and in r²SCAN, PBEsol and RPBE the point that the search took for its top lies under its lowest form, so the energies count from that point, and the barrier is the size of their difference.", "r²SCAN": 0.49, "PBEsol": 0.45, "RPBE": 0.37}, {"member": "F", "r²SCAN": -0.11, "PBEsol": -0.19, "RPBE": -0.3}, {"member": "Mg", "r²SCAN": -1.86, "PBEsol": -1.65, "RPBE": -1.44}, {"member": "Al", "r²SCAN": -2.6, "PBEsol": -2.45, "RPBE": -2.3}, {"member": "Si", "r²SCAN": -3.04, "PBEsol": -2.86, "RPBE": -2.74}, {"member": "P", "r²SCAN": -3.53, "PBEsol": -3.31, "RPBE": -3.19}, {"member": "S", "note": "For S in place of Mo, with one Mo vacancy, at the boundary: in this narrow cell it can travel through its periodic image, by a closed row of displaced atoms or by leaving a part of itself behind, which is no lone defect's route. Such forms, and the hops whose proposed paths do so, were set aside. ", "r²SCAN": -2.28, "PBEsol": -2.5, "RPBE": -2.17}, {"member": "Cl", "r²SCAN": -2.42, "PBEsol": -2.54, "RPBE": -2.42}, {"member": "Ti", "r²SCAN": -2.13, "PBEsol": -2.01, "RPBE": -1.73}, {"member": "Mn", "r²SCAN": -2.85, "PBEsol": -2.88, "RPBE": -2.67}, {"member": "Ni", "r²SCAN": -2.99, "PBEsol": -2.78, "RPBE": -2.63}, {"member": "Cu", "r²SCAN": -2.96, "PBEsol": -2.78, "RPBE": -2.61}, {"member": "Zn", "r²SCAN": -2.81, "PBEsol": -2.65, "RPBE": -2.47}, {"member": "Nb", "r²SCAN": -1.31, "PBEsol": -1.17, "RPBE": -1.04}, {"member": "Mo's own atoms", "r²SCAN": -2.15, "PBEsol": -1.98, "RPBE": -1.84}, {"member": "Ru", "r²SCAN": -2.11, "PBEsol": -1.93, "RPBE": -1.83}, {"member": "Sn", "r²SCAN": -1.26, "PBEsol": -1.07, "RPBE": -0.96}, {"member": "Ta", "r²SCAN": -1.19, "PBEsol": -1.03, "RPBE": -0.88}, {"member": "W", "note": "For W as an interstitial, or on a site beside an interstitial Mo atom, at the boundary: in this narrow cell it can travel through its periodic image, by a closed row of displaced atoms or by leaving a part of itself behind, which is no lone defect's route. Such forms, and the hops whose proposed paths do so, were set aside. ", "r²SCAN": -2.09, "PBEsol": -1.88, "RPBE": -1.77}, {"member": "Re", "r²SCAN": -2.28, "PBEsol": -2.03, "RPBE": -1.93}], "agreement": {"margin": 0.05, "PBEsol against r²SCAN": {"on_each_member's_sign": {"agree": 23, "disagree": 0, "too_close_to_tell": 1}, "on_each_pair's_order": {"agree": 257, "disagree": 3, "too_close_to_tell": 16}, "mean_difference": 0.0963, "mean_absolute_difference_as_percent_of_the_mean_size": 7.6, "mean_absolute_difference_in_changes_between_members_as_percent_of_their_mean_size": 10.9}, "RPBE against r²SCAN": {"on_each_member's_sign": {"agree": 23, "disagree": 0, "too_close_to_tell": 1}, "on_each_pair's_order": {"agree": 261, "disagree": 3, "too_close_to_tell": 12}, "mean_difference": 0.212, "mean_absolute_difference_as_percent_of_the_mean_size": 13.0, "mean_absolute_difference_in_changes_between_members_as_percent_of_their_mean_size": 14.8}}}, {"quantity": "activation energy of that mover's dilute flux in the easiest direction less the perfect crystal's, in eV (with the segregation energy counted)", "methods_and_checks": [{"for": ["H", "B", "C", "N", "O", "F", "Mg", "Al", "Si", "P", "S", "Cl", "Ti", "Ni", "Cu", "Zn", "Nb", "Ru", "Sn", "Ta", "W", "Re"], "about": "r²SCAN forms and saddles in the DFT code, from a learned potential's search, with the other methods as single points on those structures, scaled to their own lattices. They're at 0 K, with one defect in a small periodic cell. Each activation energy counts from the lowest state in its own cell, so a boundary that binds the mover can have a higher one than the crystal and still carry more. H, B, C, N and O were made to travel only as interstitials. This sort missed its lab check, of activation energies in metals. Differences between guests in one metal were off by 0.41 eV, or 148% of their measured size. Differences between metals' self-diffusion were off by 0.50 eV, or 54% of their measured size. Most guests' measurements are of the triple product, which includes segregation, and were compared with the route's top over the guest in the perfect crystal. The median of three of our higher-energy boundaries stood for a polycrystal. Each was taken in its easiest direction, though a real polycrystal needs the harder ones too."}, {"for": ["Mn"], "about": "r²SCAN forms and saddles in the DFT code, from a learned potential's search, with the other methods as single points on those structures, scaled to their own lattices. They're at 0 K, with one defect in a small periodic cell. Each activation energy counts from the lowest state in its own cell, so a boundary that binds the mover can have a higher one than the crystal and still carry more. H, B, C, N and O were made to travel only as interstitials. This sort missed its lab check, of activation energies in metals. Differences between guests in one metal were off by 0.41 eV, or 148% of their measured size. Differences between metals' self-diffusion were off by 0.50 eV, or 54% of their measured size. Most guests' measurements are of the triple product, which includes segregation, and were compared with the route's top over the guest in the perfect crystal. The median of three of our higher-energy boundaries stood for a polycrystal. Each was taken in its easiest direction, though a real polycrystal needs the harder ones too."}], "members": [{"member": "H", "r²SCAN": -0.8, "PBEsol": -0.79, "RPBE": -0.75}, {"member": "B", "r²SCAN": -3.37, "PBEsol": -3.31, "RPBE": -3.07}, {"member": "C", "r²SCAN": -2.61, "PBEsol": -2.58, "RPBE": -2.38}, {"member": "N", "r²SCAN": -2.03, "PBEsol": -2.03, "RPBE": -1.79}, {"member": "O", "note": "For O as an interstitial, in the perfect crystal: its path is nearly flat, and in r²SCAN, PBEsol and RPBE the point that the search took for its top lies under its lowest form, so the energies count from that point, and the barrier is the size of their difference.", "r²SCAN": -1.92, "PBEsol": -1.92, "RPBE": -1.86}, {"member": "F", "r²SCAN": -2.8, "PBEsol": -2.76, "RPBE": -2.7}, {"member": "Mg", "r²SCAN": -2.36, "PBEsol": -2.14, "RPBE": -1.94}, {"member": "Al", "r²SCAN": -3.0, "PBEsol": -2.79, "RPBE": -2.64}, {"member": "Si", "r²SCAN": -4.05, "PBEsol": -3.79, "RPBE": -3.65}, {"member": "P", "r²SCAN": -5.2, "PBEsol": -4.86, "RPBE": -4.71}, {"member": "S", "note": "For S in place of Mo, with one Mo vacancy, at the boundary: in this narrow cell it can travel through its periodic image, by a closed row of displaced atoms or by leaving a part of itself behind, which is no lone defect's route. Such forms, and the hops whose proposed paths do so, were set aside. ", "r²SCAN": -4.75, "PBEsol": -4.67, "RPBE": -4.36}, {"member": "Cl", "r²SCAN": -4.63, "PBEsol": -4.49, "RPBE": -4.27}, {"member": "Ti", "r²SCAN": -2.11, "PBEsol": -1.97, "RPBE": -1.73}, {"member": "Mn", "r²SCAN": -3.38, "PBEsol": -3.7, "RPBE": -3.3}, {"member": "Ni", "r²SCAN": -4.33, "PBEsol": -4.08, "RPBE": -3.79}, {"member": "Cu", "r²SCAN": -3.98, "PBEsol": -3.74, "RPBE": -3.46}, {"member": "Zn", "r²SCAN": -3.5, "PBEsol": -3.28, "RPBE": -3.03}, {"member": "Nb", "r²SCAN": -1.58, "PBEsol": -1.44, "RPBE": -1.28}, {"member": "Ru", "r²SCAN": -3.09, "PBEsol": -2.86, "RPBE": -2.72}, {"member": "Sn", "r²SCAN": -2.14, "PBEsol": -1.97, "RPBE": -1.87}, {"member": "Ta", "r²SCAN": -1.34, "PBEsol": -1.2, "RPBE": -1.04}, {"member": "W", "note": "For W as an interstitial, or on a site beside an interstitial Mo atom, at the boundary: in this narrow cell it can travel through its periodic image, by a closed row of displaced atoms or by leaving a part of itself behind, which is no lone defect's route. Such forms, and the hops whose proposed paths do so, were set aside. ", "r²SCAN": -2.07, "PBEsol": -1.86, "RPBE": -1.74}, {"member": "Re", "r²SCAN": -2.64, "PBEsol": -2.37, "RPBE": -2.27}], "agreement": {"margin": 0.05, "PBEsol against r²SCAN": {"on_each_member's_sign": {"agree": 23, "disagree": 0}, "on_each_pair's_order": {"agree": 238, "disagree": 4, "too_close_to_tell": 11}, "mean_difference": 0.134, "mean_absolute_difference_as_percent_of_the_mean_size": 5.5, "mean_absolute_difference_in_changes_between_members_as_percent_of_their_mean_size": 10.9}, "RPBE against r²SCAN": {"on_each_member's_sign": {"agree": 23, "disagree": 0}, "on_each_pair's_order": {"agree": 239, "disagree": 6, "too_close_to_tell": 8}, "mean_difference": 0.319, "mean_absolute_difference_as_percent_of_the_mean_size": 10.8, "mean_absolute_difference_in_changes_between_members_as_percent_of_their_mean_size": 11.8}}}]}